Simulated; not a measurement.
{"material": "I4/mmm TaNi₂(001) on R3m Sb₂TeSe₂(0001)", "family": "metals on semiconductors and insulators", "design": {"substrate": "Sb2TeSe2", "film": "TaNi2", "fit": 1}, "method": "One abrupt interface between two stoichiometric slabs in vacuum, at 0 K, with the film strained to the substrate. Indices are on the axes of each space group's standard setting. Each crystal was relaxed beforehand in r²SCAN+rVV10 in VASP. The learned potential PET-MAD ranked its faces and endings, and with D3 chose the arrangement, and but for magnetic metals and some other magnets set the film's thinning and inner displacements and each slab's far face, which DFT holds as they are. r²SCAN+rVV10 in our DFT code (PAW, 480 eV, dipole correction) relaxed up to 6 Å on each side of the interface, and the same atoms of each slab alone, for up to three pairs of endings. The values are those of the pair with the highest work of separation less the cost of its two cuts, which is the potential's less what the bare slabs gain in DFT. Band edges are those of the unstrained bulk crystals in HSE06, plus any spin–orbit shift, lined up by the atoms' potentials in each slab's middle, and followed to the interface along any field there. The spin–orbit shifts of Sb₂TeSe₂ are HSE06's own, on that build. They're how far the whole zone's edges move, against the mean potential, when the coupling is turned on. A bare slab's levels follow its field only until a band edge reaches the Fermi level, but the dipole follows it all the way, as the joined cell's levels do.", "check_against_measurements": {"summary": "The barriers were compared with published measurements on 249 pairs, whatever face was measured and with a pair's two barriers related by its measured gap, and were 0.45 eV off for electrons and 0.53 for holes (root mean square), with the largest misses on wide gaps. Their differences between two substrates under one metal beat predicting none, though for electrons only narrowly without the gaps of over 5 eV, but those between two metals on one substrate didn't: they were 0.44 eV off against 0.38, though 70% of those measured at 0.2 eV or more had the right sign. The works were compared with those of 62 pairs, mostly from liquid drops on ceramics or glass and then raised by 28% (the median by which the solid metals' calculated surface energies exceed their liquids' measured surface tensions), and were 0.76 J/m² too high on average, most of all on nitrides, SiC and diamond, and their differences were worse than predicting none (1.04 against 0.54 J/m²). The dipole is unchecked. Where two metals' barriers were calculated to differ by 0.65 eV or more, the measured difference was typically a third of that, so a ranking of metals is the calculation's, and may not hold in real contacts. The 25 electron barriers that were calculated at 0.6 eV or less, with 1.5 eV or more for holes, were 0.5 eV too low on average. About a fifth of the library was added after this comparison: most of its magnets, ordered alloys and semimetals, every crystal of over 24 atoms, and those with Pr, Nd or a noble gas. Eleven electron barriers with those metals, seven of them Cr's, were then 0.77 eV off, or 0.43 without Cr on BN, which was 2.2 eV too low. Three more were stopped unfinished.", "properties": {"electron barrier": {"bar": "missed, with an error in a change of substrate of 0.63 eV, against a bar of 0.40 and 1.31 for predicting no change", "least_change_taken_as_resolved": "0.65 eV"}, "hole barrier": {"bar": "missed, with an error in a change of substrate of 0.80 eV, against a bar of 0.40 and 1.71 for predicting no change", "least_change_taken_as_resolved": "0.8 eV"}}, "failed": {"a barrier's change between two metals on one substrate": "an error of 0.44 eV, against a bar of 0.40 and 0.38 for predicting no change", "work of separation": "an error in a change of 1.04 J/m², against a bar of 0.45 and 0.54 for predicting no change"}}, "known_limit": "Against measurements of liquid metals on crystals with a gap, this method's works of separation did worse than predicting no change. They are those of ideal, clean faces, and can be many times the measured ones, above all on diamond, SiC and nitrides. Our DFT code often warns that a k-mesh, which is shifted off Γ, lacks the crystal's symmetry. For 107 bulk crystals with that warning, the HSE06 gaps were within 0.1 eV of VASP's. Its effect on the slabs is untested.", "warnings": ["Nothing tests how far the two crystals would react in time, or whether this interface could be grown. Other faces, endings or oxygen contents can give very different values."], "caution": "Some of these results are doubtful; see the notes after them.", "substrate": {"formula": "Sb2TeSe2", "space_group": "R3m", "lattice_lengths_A": [4.113, 4.113, 29.757], "face": "(0001)", "cells_in_the_ending": 1, "outer_planes_before_relaxing": "Te, Sb at 1.8 Å", "on_the_relaxed_bare_face": "each element's outermost atom lies at a depth of 0.0 Å for Te, 1.8 Å for Sb and 3.6 Å for Se", "hse06_gap_eV": 0.33, "r2scan_rvv10_gap_without_spin_orbit_coupling_eV": 0.57, "spin_orbit_coupling_included": true, "bare_ionisation_energy_eV": null, "bare_electron_affinity_eV": null}, "film": {"formula": "TaNi2", "space_group": "I4/mmm", "lattice_lengths_A": [3.135, 3.135, 7.807], "face": "(001)", "cells_in_the_ending": 1, "outer_planes_before_relaxing": "Ni, Ta at 1.3 Å, Ni at 2.6 Å", "on_the_relaxed_bare_face": "each element's outermost atom lies at a depth of 0.0 Å for Ni and 1.2 Å for Ta", "note": "The lattice lengths are the unstrained crystal's, and the bare levels the strained film's.", "bare_work_function_eV": 5.18}, "fit": "12 cells of TaNi₂(001) on 8 of Sb₂TeSe₂(0001), with [2-10] along [10-10], in 117.2 Å² and 228 atoms; the film is strained by +4.5% and −4.8% in the plane and +0.3% along its normal", "values": {"electron_barrier_eV": null, "hole_barrier_eV": null, "work_of_separation_J_per_m2": 1.82, "shortest_distance_across_A": 2.42, "interface_dipole_eV": null}, "standard_errors": {"electron_barrier_eV": null, "hole_barrier_eV": null, "interface_dipole_eV": null}, "definitions": {"electron_barrier_eV": "The substrate's conduction edge less the Fermi level.", "hole_barrier_eV": "The Fermi level less the substrate's valence edge.", "work_of_separation_J_per_m2": "The energy to part the interface into two relaxed slabs, with the film still strained.", "shortest_distance_across_A": "The shortest distance between an atom of the substrate and one of the film.", "interface_dipole_eV": "How far joining raises the film's levels against the substrate's, from where a common vacuum level puts them.", "standard_errors": "Rough allowances for tied endings, a field in a slab, charge in r²SCAN's bands or a semimetal's gap on the k-mesh. They aren't statistical, and leave out the method's own error."}, "search": ["the learned potential PET-MAD, with D3's dispersion, relaxed 32 placings, and has a work of separation of 1.85 J/m² for this one", "Sb₂TeSe₂ ends, before relaxing and in one cell of its face, in Te, Sb at 1.8 Å", "TaNi₂ ends, before relaxing and in one cell of its face, in Ni, Ta at 1.3 Å, Ni at 2.6 Å"], "other_endings": [], "bonding": "shortest distance across 2.42 Å (Ni–Te, the film's atom first); contacts within 1.17 times their covalent radii and 0.7 Å of both atoms' shortest: Ni–Te 17.1 per nm² at 2.42–2.98 Å, Ta–Te 3.4 per nm² at 2.80–2.94 Å", "structure": {"cell_A": [[0.0, 7.125, 0.0], [-16.454, 0.0, 0.0], [0.0, 0.0, 53.76]], "symbols": "Se Sb Se Sb Te Se Sb Se Sb Te Se Sb Se Sb Te Se Sb Se Sb Te Se Sb Se Sb Te Se Sb Se Sb Te Se Sb Se Sb Te Se Sb Se Sb Te Se Sb Se Sb Te Se Sb Se Sb Te Se Sb Se Sb Te Se Sb Se Sb Te Se Sb Se Sb Te Se Sb Se Sb Te Se Sb Se Sb Te Se Sb Se Sb Te Se Sb Se Sb Te Se Sb Se Sb Te Se Sb Se Sb Te Se Sb Se Sb Te Se Sb Se Sb Te Se Sb Se Sb Te Se Sb Se Sb Te Se Sb Se Sb Te Ni Ta Ni Ni Ta Ni Ni Ta Ni Ni Ta Ni Ni Ta Ni Ni Ta Ni Ni Ta Ni Ni Ta Ni Ni Ta Ni Ni Ta Ni Ni Ta Ni Ni Ta Ni Ni Ta Ni Ni Ta Ni Ni Ta Ni Ni Ta Ni Ni Ta Ni Ni Ta Ni Ni Ta Ni Ni Ta Ni Ni Ta Ni Ni Ta Ni Ni Ta Ni Ni Ta Ni Ni Ta Ni Ni Ta Ni Ni Ta Ni Ni Ta Ni Ni Ta Ni Ni Ta Ni Ni Ta Ni Ni Ta Ni Ni Ta Ni Ni Ta Ni Ni Ta Ni Ni Ta Ni", "substrate_atoms": 120, "positions_from_the_learned_potential_A": [[-12.34, 2.37, 6.95], [-10.28, 3.56, 8.45], [-10.28, 1.19, 10.28], [-12.34, 2.37, 12.13], [-12.34, 0.0, 13.9], [-10.28, 1.19, 16.88], [-12.34, 2.37, 18.39], [-12.34, 0.0, 20.2], [-10.28, 1.19, 22.04], [-12.34, 2.37, 23.81], [-12.34, 0.0, 26.8], [-10.28, 1.19, 28.31], [-12.31, 2.41, 30.21], [-7.75, 6.69, 32.96], [-10.37, 1.09, 34.93], [-14.39, 5.94, 6.95], [-12.34, 7.12, 8.45], [-12.33, 4.75, 10.28], [-14.4, 5.94, 12.13], [-14.4, 3.56, 13.9], [-12.34, 4.75, 16.88], [-14.4, 5.94, 18.39], [-14.4, 3.56, 20.2], [-12.34, 4.75, 22.04], [-14.4, 5.94, 23.81], [-14.4, 3.56, 26.8], [-12.34, 4.75, 28.31], [-14.25, 6.06, 30.37], [-10.25, 3.49, 31.52], [-12.43, 4.7, 34.14], [-8.22, 2.37, 6.95], [-6.17, 3.56, 8.45], [-6.16, 1.19, 10.28], [-8.23, 2.37, 12.13], [-8.23, 0.0, 13.9], [-6.17, 1.19, 16.88], [-8.23, 2.37, 18.39], [-8.23, 0.0, 20.2], [-6.17, 1.19, 22.04], [-8.23, 2.37, 23.81], [-8.23, 0.0, 26.8], [-6.17, 1.19, 28.31], [-8.32, 2.32, 30.06], [-3.5, 1.16, 32.47], [-6.35, 1.49, 34.54], [-10.28, 5.94, 6.95], [-8.22, 7.12, 8.45], [-8.22, 4.75, 10.28], [-10.28, 5.94, 12.13], [-10.28, 3.56, 13.9], [-8.23, 4.75, 16.88], [-10.28, 5.94, 18.39], [-10.28, 3.56, 20.2], [-8.23, 4.75, 22.04], [-10.28, 5.94, 23.81], [-10.28, 3.56, 26.8], [-8.23, 4.75, 28.31], [-10.26, 5.79, 30.24], [-6.33, 4.29, 32.1], [-8.46, 4.52, 34.83], [-4.11, 2.37, 6.95], [-2.05, 3.56, 8.45], [-2.05, 1.19, 10.28], [-4.11, 2.37, 12.13], [-4.11, 0.0, 13.9], [-2.06, 1.19, 16.88], [-4.11, 2.37, 18.39], [-4.11, 0.0, 20.2], [-2.06, 1.19, 22.04], [-4.11, 2.37, 23.81], [-4.11, 0.0, 26.8], [-2.06, 1.19, 28.31], [-4.1, 2.38, 30.0], [-0.75, 0.3, 31.81], [-2.22, 1.38, 35.13], [-6.17, 5.94, 6.95], [-4.11, 7.12, 8.45], [-4.11, 4.75, 10.28], [-6.17, 5.94, 12.13], [-6.17, 3.56, 13.9], [-4.11, 4.75, 16.88], [-6.17, 5.94, 18.39], [-6.17, 3.56, 20.2], [-4.11, 4.75, 22.04], [-6.17, 5.94, 23.81], [-6.17, 3.56, 26.8], [-4.11, 4.75, 28.31], [-6.13, 5.89, 29.98], [-3.43, 4.03, 32.32], [-4.35, 5.41, 34.93], [-16.45, 2.37, 6.95], [-14.39, 3.56, 8.45], [-14.39, 1.19, 10.28], [-16.45, 2.37, 12.13], [-16.45, 0.0, 13.9], [-14.4, 1.19, 16.88], [-0.0, 2.37, 18.39], [-16.45, 0.0, 20.2], [-14.4, 1.19, 22.04], [-16.45, 2.37, 23.81], [-16.45, 0.0, 26.8], [-14.4, 1.19, 28.31], [-0.07, 2.32, 30.2], [-12.65, 7.05, 32.29], [-14.75, 1.09, 34.0], [-2.05, 5.94, 6.95], [-16.45, 7.12, 8.45], [-16.45, 4.75, 10.28], [-2.06, 5.94, 12.13], [-2.06, 3.56, 13.9], [-16.45, 4.75, 16.88], [-2.06, 5.94, 18.39], [-2.06, 3.56, 20.2], [-16.45, 4.75, 22.04], [-2.06, 5.94, 23.81], [-2.06, 3.56, 26.8], [-0.0, 4.75, 28.31], [-2.06, 5.96, 29.95], [-14.65, 3.62, 32.6], [-0.37, 4.59, 34.26], [-11.96, 0.12, 46.81], [-11.28, 5.16, 45.57], [-11.96, 0.12, 44.22], [-11.27, 5.17, 42.96], [-11.96, 0.12, 41.65], [-12.65, 2.21, 40.31], [-12.05, 0.14, 39.06], [-11.29, 5.23, 37.8], [-12.13, 0.01, 36.42], [-14.71, 1.3, 46.81], [-14.02, 6.35, 45.57], [-14.7, 1.31, 44.22], [-14.01, 6.36, 42.96], [-14.7, 1.31, 41.65], [-15.36, 3.42, 40.34], [-14.71, 1.32, 39.04], [-14.09, 6.38, 37.76], [-14.63, 1.35, 36.44], [-13.34, 4.27, 46.81], [-12.65, 2.19, 45.57], [-13.33, 4.28, 44.22], [-12.64, 2.2, 42.96], [-13.33, 4.28, 41.65], [-14.05, 6.34, 40.34], [-13.24, 4.3, 39.06], [-12.61, 2.22, 37.68], [-13.23, 4.43, 36.46], [-1.0, 2.49, 46.81], [-0.31, 0.41, 45.57], [-0.99, 2.5, 44.22], [-0.3, 0.42, 42.96], [-0.99, 2.5, 41.65], [-1.69, 4.54, 40.36], [-0.89, 2.47, 39.03], [-0.33, 0.45, 37.62], [-0.62, 2.85, 36.28], [-16.08, 5.46, 46.81], [-15.39, 3.38, 45.57], [-16.07, 5.46, 44.22], [-15.39, 3.39, 42.96], [-16.07, 5.46, 41.65], [-0.29, 0.43, 40.31], [-16.15, 5.51, 39.05], [-15.27, 3.42, 37.8], [-16.14, 5.37, 36.48], [-5.11, 0.71, 46.81], [-4.42, 5.76, 45.57], [-5.1, 0.72, 44.22], [-4.42, 5.76, 42.96], [-5.1, 0.71, 41.65], [-5.81, 2.78, 40.31], [-5.1, 0.69, 39.03], [-4.41, 5.65, 37.84], [-5.03, 0.54, 36.44], [-3.74, 3.68, 46.81], [-3.05, 1.6, 45.57], [-3.73, 3.68, 44.22], [-3.05, 1.61, 42.96], [-3.73, 3.68, 41.65], [-4.41, 5.75, 40.36], [-3.75, 3.61, 39.07], [-3.0, 1.54, 37.81], [-3.65, 3.56, 36.5], [-2.37, 6.65, 46.81], [-1.68, 4.57, 45.57], [-2.36, 6.65, 44.22], [-1.67, 4.57, 42.96], [-2.36, 6.65, 41.65], [-3.02, 1.58, 40.35], [-2.31, 6.61, 39.06], [-1.64, 4.51, 37.83], [-2.46, 6.4, 36.46], [-7.85, 1.9, 46.81], [-7.16, 6.94, 45.57], [-7.84, 1.9, 44.22], [-7.16, 6.95, 42.96], [-7.84, 1.9, 41.65], [-8.53, 3.98, 40.34], [-7.86, 1.9, 39.02], [-7.18, 6.96, 37.73], [-8.0, 1.91, 36.42], [-6.48, 4.87, 46.81], [-5.79, 2.79, 45.57], [-6.47, 4.87, 44.22], [-5.79, 2.79, 42.96], [-6.47, 4.87, 41.65], [-7.14, 6.95, 40.31], [-6.49, 4.85, 39.02], [-5.79, 2.7, 37.72], [-6.41, 4.82, 36.44], [-10.59, 3.08, 46.81], [-9.91, 1.01, 45.57], [-10.59, 3.09, 44.22], [-9.9, 1.01, 42.96], [-10.59, 3.09, 41.65], [-11.24, 5.21, 40.35], [-10.6, 3.15, 39.05], [-9.98, 1.08, 37.8], [-10.52, 3.26, 36.38], [-9.22, 6.05, 46.81], [-8.53, 3.98, 45.57], [-9.22, 6.06, 44.22], [-8.53, 3.98, 42.96], [-9.22, 6.06, 41.65], [-9.92, 1.03, 40.35], [-9.19, 6.1, 39.04], [-8.52, 4.04, 37.76], [-9.38, 6.21, 36.46]], "relaxed_positions_A": [[-12.34, 2.37, 6.95], [-10.28, 3.56, 8.45], [-10.28, 1.19, 10.28], [-12.34, 2.37, 12.13], [-12.34, 0.0, 13.9], [-10.28, 1.19, 16.88], [-12.34, 2.37, 18.39], [-12.34, 0.0, 20.2], [-10.28, 1.19, 22.04], [-12.34, 2.37, 23.81], [-12.34, 0.0, 26.8], [-10.28, 1.19, 28.31], [-12.28, 2.4, 30.22], [-7.63, 6.69, 32.97], [-10.25, 1.08, 34.99], [-14.39, 5.94, 6.95], [-12.34, 7.12, 8.45], [-12.33, 4.75, 10.28], [-14.4, 5.94, 12.13], [-14.4, 3.56, 13.9], [-12.34, 4.75, 16.88], [-14.4, 5.94, 18.39], [-14.4, 3.56, 20.2], [-12.34, 4.75, 22.04], [-14.4, 5.94, 23.81], [-14.4, 3.56, 26.8], [-12.34, 4.75, 28.31], [-14.29, 6.05, 30.41], [-10.24, 3.49, 31.46], [-12.4, 4.61, 34.23], [-8.22, 2.37, 6.95], [-6.17, 3.56, 8.45], [-6.16, 1.19, 10.28], [-8.23, 2.37, 12.13], [-8.23, 0.0, 13.9], [-6.17, 1.19, 16.88], [-8.23, 2.37, 18.39], [-8.23, 0.0, 20.2], [-6.17, 1.19, 22.04], [-8.23, 2.37, 23.81], [-8.23, 0.0, 26.8], [-6.17, 1.19, 28.31], [-8.31, 2.31, 30.1], [-3.56, 1.2, 32.44], [-6.34, 1.53, 34.62], [-10.28, 5.94, 6.95], [-8.22, 7.12, 8.45], [-8.22, 4.75, 10.28], [-10.28, 5.94, 12.13], [-10.28, 3.56, 13.9], [-8.23, 4.75, 16.88], [-10.28, 5.94, 18.39], [-10.28, 3.56, 20.2], [-8.23, 4.75, 22.04], [-10.28, 5.94, 23.81], [-10.28, 3.56, 26.8], [-8.23, 4.75, 28.31], [-10.24, 5.8, 30.27], [-6.27, 4.28, 32.07], [-8.44, 4.58, 34.9], [-4.11, 2.37, 6.95], [-2.05, 3.56, 8.45], [-2.05, 1.19, 10.28], [-4.11, 2.37, 12.13], [-4.11, 0.0, 13.9], [-2.06, 1.19, 16.88], [-4.11, 2.37, 18.39], [-4.11, 0.0, 20.2], [-2.06, 1.19, 22.04], [-4.11, 2.37, 23.81], [-4.11, 0.0, 26.8], [-2.06, 1.19, 28.31], [-4.13, 2.37, 29.99], [-0.81, 0.34, 31.79], [-2.19, 1.35, 35.15], [-6.17, 5.94, 6.95], [-4.11, 7.12, 8.45], [-4.11, 4.75, 10.28], [-6.17, 5.94, 12.13], [-6.17, 3.56, 13.9], [-4.11, 4.75, 16.88], [-6.17, 5.94, 18.39], [-6.17, 3.56, 20.2], [-4.11, 4.75, 22.04], [-6.17, 5.94, 23.81], [-6.17, 3.56, 26.8], [-4.11, 4.75, 28.31], [-6.11, 5.91, 29.97], [-3.41, 4.07, 32.37], [-4.36, 5.43, 34.99], [-16.45, 2.37, 6.95], [-14.39, 3.56, 8.45], [-14.39, 1.19, 10.28], [-16.45, 2.37, 12.13], [-16.45, 0.0, 13.9], [-14.4, 1.19, 16.88], [0.0, 2.37, 18.39], [-16.45, 0.0, 20.2], [-14.4, 1.19, 22.04], [-16.45, 2.37, 23.81], [-16.45, 0.0, 26.8], [-14.4, 1.19, 28.31], [-0.11, 2.34, 30.24], [-12.71, 7.0, 32.33], [-14.75, 1.03, 34.08], [-2.05, 5.94, 6.95], [-16.45, 7.12, 8.45], [-16.45, 4.75, 10.28], [-2.06, 5.94, 12.13], [-2.06, 3.56, 13.9], [-16.45, 4.75, 16.88], [-2.06, 5.94, 18.39], [-2.06, 3.56, 20.2], [-16.45, 4.75, 22.04], [-2.06, 5.94, 23.81], [-2.06, 3.56, 26.8], [0.0, 4.75, 28.31], [-2.04, 5.94, 29.98], [-14.62, 3.55, 32.7], [-0.36, 4.55, 34.35], [-11.96, 0.12, 46.86], [-11.27, 5.17, 45.63], [-11.95, 0.13, 44.27], [-11.27, 5.17, 43.01], [-11.95, 0.13, 41.7], [-12.64, 2.23, 40.34], [-12.06, 0.12, 39.12], [-11.29, 5.23, 37.83], [-12.05, 0.1, 36.52], [-14.7, 1.31, 46.86], [-14.01, 6.36, 45.63], [-14.7, 1.31, 44.27], [-14.01, 6.36, 43.01], [-14.69, 1.31, 41.7], [-15.34, 3.44, 40.39], [-14.72, 1.33, 39.1], [-14.12, 6.42, 37.79], [-14.62, 1.41, 36.49], [-13.33, 4.28, 46.86], [-12.64, 2.2, 45.63], [-13.32, 4.28, 44.27], [-12.64, 2.2, 43.01], [-13.32, 4.28, 41.7], [-14.07, 6.35, 40.38], [-13.25, 4.36, 39.12], [-12.63, 2.25, 37.78], [-13.25, 4.41, 36.52], [-0.99, 2.5, 46.86], [-0.3, 0.42, 45.63], [-0.98, 2.5, 44.27], [-0.3, 0.42, 43.01], [-0.98, 2.5, 41.7], [-1.68, 4.54, 40.4], [-0.88, 2.5, 39.1], [-0.35, 0.47, 37.64], [-0.63, 2.84, 36.35], [-16.07, 5.46, 46.86], [-15.38, 3.39, 45.63], [-16.07, 5.47, 44.27], [-15.38, 3.39, 43.01], [-16.07, 5.47, 41.7], [-0.31, 0.42, 40.34], [-16.13, 5.5, 39.1], [-15.26, 3.44, 37.86], [-16.14, 5.36, 36.52], [-5.1, 0.71, 46.86], [-4.42, 5.76, 45.63], [-5.1, 0.72, 44.27], [-4.41, 5.77, 43.01], [-5.1, 0.72, 41.7], [-5.79, 2.76, 40.33], [-5.08, 0.66, 39.09], [-4.41, 5.63, 37.9], [-5.05, 0.48, 36.5], [-3.73, 3.68, 46.86], [-3.04, 1.61, 45.63], [-3.73, 3.69, 44.27], [-3.04, 1.61, 43.01], [-3.72, 3.69, 41.7], [-4.42, 5.74, 40.4], [-3.72, 3.61, 39.12], [-2.96, 1.52, 37.84], [-3.62, 3.58, 36.53], [-2.36, 6.65, 46.86], [-1.67, 4.57, 45.63], [-2.35, 6.66, 44.27], [-1.67, 4.58, 43.01], [-2.35, 6.66, 41.7], [-3.01, 1.58, 40.38], [-2.36, 6.58, 39.11], [-1.63, 4.51, 37.88], [-2.46, 6.37, 36.49], [-7.85, 1.9, 46.86], [-7.16, 6.95, 45.63], [-7.84, 1.91, 44.27], [-7.15, 6.95, 43.01], [-7.84, 1.91, 41.7], [-8.52, 4.0, 40.37], [-7.85, 1.92, 39.06], [-7.17, 6.97, 37.79], [-8.05, 1.84, 36.47], [-6.47, 4.87, 46.86], [-5.79, 2.79, 45.63], [-6.47, 4.88, 44.27], [-5.78, 2.8, 43.01], [-6.47, 4.88, 41.7], [-7.14, 6.96, 40.34], [-6.48, 4.84, 39.08], [-5.75, 2.67, 37.75], [-6.4, 4.84, 36.49], [-10.59, 3.09, 46.86], [-9.9, 1.01, 45.63], [-10.58, 3.1, 44.27], [-9.9, 1.02, 43.01], [-10.58, 3.09, 41.7], [-11.23, 5.23, 40.39], [-10.56, 3.18, 39.11], [-10.0, 1.09, 37.89], [-10.55, 3.22, 36.47], [-9.22, 6.06, 46.86], [-8.53, 3.98, 45.63], [-9.21, 6.06, 44.27], [-8.52, 3.99, 43.01], [-9.21, 6.06, 41.7], [-9.92, 1.02, 40.39], [-9.19, 6.09, 39.08], [-8.5, 4.04, 37.79], [-9.37, 6.24, 36.52]], "largest_force_eV_per_A": 0.047}, "notes_on_the_results": {"warnings": ["The slab of Sb₂TeSe₂ carries a field. The values are less sure for that.", "In the slab of Sb₂TeSe₂, the elements' potentials have shifted from the bulk's by amounts that differ by 0.32 eV, and their mean places its edges.", "Alone, the slab of Sb₂TeSe₂ has states deep in its gap, as a face that isn't fully reconstructed does. Its bare levels, the dipole and the work may therefore be far from a real surface's, and so may the line-up where the crystals hardly bond.", "Spin–orbit coupling may close or invert Sb₂TeSe₂'s gap, so its edges may be out by a few tenths of an eV.", "The joined cell has rearranged, moving an atom of Sb in Sb₂TeSe₂ by 1.5 Å, and another search could end elsewhere.", "The comparison with measurements had no search of the whole zone, and took every spin–orbit shift from r²SCAN, so it doesn't test how the edges of Sb₂TeSe₂ are found here."], "why_null": "Values of bare_ionisation_energy_eV, bare_electron_affinity_eV, electron_barrier_eV, hole_barrier_eV and interface_dipole_eV that aren't known to be sound are left out."}, "run_times": ["structure search with the learned potential PET-MAD and D3 (228 atoms): 457 s on 16 vCPUs (AMD EPYC).", "r²SCAN+rVV10 potentials and edges of a bulk crystal in our DFT code (5 atoms): 6 s on 16 vCPUs (AMD EPYC).", "HSE06 band edges of a bulk crystal in our DFT code (5 atoms): 21 s on 16 vCPUs (Intel Xeon).", "r²SCAN+rVV10 relaxation of a slab in our DFT code, 3 runs (108 to 228 atoms): 95 to 1,945 s each on 16 vCPUs (Intel Xeon).", "r²SCAN+rVV10 single point of a slab in our DFT code (228 atoms): 570 s on 60 vCPUs (Intel Xeon).", "r²SCAN+rVV10 single point of a slab in our DFT code, 2 runs (108 to 120 atoms): 46 to 258 s each on 16 vCPUs (AMD EPYC).", "HSE06 band edges of Sb₂TeSe₂, at listed points and over the zone, in our DFT code (5 atoms): 22 s on 16 vCPUs (Intel Xeon).", "HSE06 band edges of Sb₂TeSe₂ over the zone, without and with spin–orbit coupling, each started from r²SCAN, in our DFT code (5 atoms): 251 s on 16 vCPUs (Intel Xeon)."]}